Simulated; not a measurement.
{"series": "Paramagnetic pairs with Mg on a site of Ga in β-Ga₂O₃, at the charge -1", "what_changes": "its partner (a small v is a vacancy)", "about": "These values are gathered from the members' own records, and the series may have further members that aren't given here. A pair of members is compared in the methods that have both. The methods disagree on it if two put it in opposite orders, each by more than any stated margin, and it's otherwise too close to tell if one is within that margin. Signs are counted likewise. A percentage is null where the mean size is within the margin. Agreement between methods doesn't show that they're right.", "quantities": [{"quantity": "the principal hyperfine coupling of ⁶⁹Ga, for the shell and along the axis where it's largest in HSE06, in MHz", "methods_and_checks": ["These are calculated by DFT in VASP, in HSE06, a dielectric-dependent PBE0, r²SCAN and PBEsol, all at HSE06's static structure, with no spin–orbit coupling. Even in the hybrids, a small isotropic part can be off by tens of per cent or more for that reason, as each record's tests on radicals show. Each cell has one k-point. For the same spin density a coupling goes as 1/S. Against measured couplings, HSE06's median error in size was 7% for nuclei other than transition-metal guests' own, which passed our check, and 39% for those, which missed it: d³ and d⁵ ions were too small, and the d⁷ and d⁸ ions of Co, Ni and Cu too large."], "members": [{"member": "Be_Ga, S = 1/2", "note": "on site 1 of Ga's 2 kinds (4 O at a mean 1.84 Å in the crystal) and site 2 of Ga's 2 kinds (6 O at a mean 2.00 Å in the crystal)", "HSE06": -83.3, "DD-PBE0": -83.1, "r²SCAN": -83.9, "PBEsol": -71.5}, {"member": "Fe_Ga, S = 5/2", "note": "on site 2 of Ga's 2 kinds (6 O at a mean 2.00 Å in the crystal) and site 2 of Ga's 2 kinds (6 O at a mean 2.00 Å in the crystal)", "HSE06": 11.8, "DD-PBE0": 11.6, "r²SCAN": 14.3, "PBEsol": 18.5}, {"member": "Zn_Ga, S = 1/2", "note": "on site 1 of Ga's 2 kinds (4 O at a mean 1.84 Å in the crystal) and site 2 of Ga's 2 kinds (6 O at a mean 2.00 Å in the crystal)", "HSE06": -80.6, "DD-PBE0": -80.3, "r²SCAN": -80.7, "PBEsol": -66.6}], "agreement": {"margin": 1.0, "all methods": {"on_each_member's_sign": {"agree": 3, "disagree": 0}, "on_each_pair's_order": {"agree": 3, "disagree": 0}}, "DD-PBE0 against HSE06": {"on_each_member's_sign": {"agree": 3, "disagree": 0}, "on_each_pair's_order": {"agree": 3, "disagree": 0}, "mean_difference": 0.1, "mean_absolute_difference_as_percent_of_the_mean_size": 0.4, "mean_absolute_difference_in_changes_between_members_as_percent_of_their_mean_size": 0.5}, "r²SCAN against HSE06": {"on_each_member's_sign": {"agree": 3, "disagree": 0}, "on_each_pair's_order": {"agree": 3, "disagree": 0}, "mean_difference": 0.6, "mean_absolute_difference_as_percent_of_the_mean_size": 1.8, "mean_absolute_difference_in_changes_between_members_as_percent_of_their_mean_size": 3.3}, "PBEsol against HSE06": {"on_each_member's_sign": {"agree": 3, "disagree": 0}, "on_each_pair's_order": {"agree": 3, "disagree": 0}, "mean_difference": 10.8, "mean_absolute_difference_as_percent_of_the_mean_size": 18.5, "mean_absolute_difference_in_changes_between_members_as_percent_of_their_mean_size": 7.7}}}, {"quantity": "the principal hyperfine coupling of ¹⁷O, for the shell and along the axis where it's largest in HSE06, in MHz", "methods_and_checks": ["These are calculated by DFT in VASP, in HSE06, a dielectric-dependent PBE0, r²SCAN and PBEsol, all at HSE06's static structure, with no spin–orbit coupling. Even in the hybrids, a small isotropic part can be off by tens of per cent or more for that reason, as each record's tests on radicals show. Each cell has one k-point. For the same spin density a coupling goes as 1/S. Against measured couplings, HSE06's median error in size was 7% for nuclei other than transition-metal guests' own, which passed our check, and 39% for those, which missed it: d³ and d⁵ ions were too small, and the d⁷ and d⁸ ions of Co, Ni and Cu too large."], "members": [{"member": "Be_Ga, S = 1/2", "note": "on site 1 of Ga's 2 kinds (4 O at a mean 1.84 Å in the crystal) and site 2 of Ga's 2 kinds (6 O at a mean 2.00 Å in the crystal)", "HSE06": -310.0, "DD-PBE0": -315.0, "r²SCAN": -324.0, "PBEsol": -204.0}, {"member": "Fe_Ga, S = 5/2", "note": "on site 2 of Ga's 2 kinds (6 O at a mean 2.00 Å in the crystal) and site 2 of Ga's 2 kinds (6 O at a mean 2.00 Å in the crystal)", "HSE06": -19.7, "DD-PBE0": -19.6, "r²SCAN": -21.9, "PBEsol": -20.3}, {"member": "Zn_Ga, S = 1/2", "note": "on site 1 of Ga's 2 kinds (4 O at a mean 1.84 Å in the crystal) and site 2 of Ga's 2 kinds (6 O at a mean 2.00 Å in the crystal)", "HSE06": -305.0, "DD-PBE0": -310.0, "r²SCAN": -313.0, "PBEsol": -197.0}], "agreement": {"margin": 1.0, "all methods": {"on_each_member's_sign": {"agree": 3, "disagree": 0}, "on_each_pair's_order": {"agree": 3, "disagree": 0}}, "DD-PBE0 against HSE06": {"on_each_member's_sign": {"agree": 3, "disagree": 0}, "on_each_pair's_order": {"agree": 3, "disagree": 0}, "mean_difference": -3.3, "mean_absolute_difference_as_percent_of_the_mean_size": 1.6, "mean_absolute_difference_in_changes_between_members_as_percent_of_their_mean_size": 1.8}, "r²SCAN against HSE06": {"on_each_member's_sign": {"agree": 3, "disagree": 0}, "on_each_pair's_order": {"agree": 3, "disagree": 0}, "mean_difference": -8.07, "mean_absolute_difference_as_percent_of_the_mean_size": 3.8, "mean_absolute_difference_in_changes_between_members_as_percent_of_their_mean_size": 4.1}, "PBEsol against HSE06": {"on_each_member's_sign": {"agree": 3, "disagree": 0}, "on_each_pair's_order": {"agree": 3, "disagree": 0}, "mean_difference": 71.1, "mean_absolute_difference_as_percent_of_the_mean_size": 33.8, "mean_absolute_difference_in_changes_between_members_as_percent_of_their_mean_size": 37.4}}}]}